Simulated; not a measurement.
{"series": "Wet etching by HF₂⁻, with 3 further water molecules: SiR with three bridges to the cage Si₄(NH)₆", "what_changes": "the group R on the centre", "about": "These values are gathered from the members' own records, and the series may have further members that aren't given here. A pair of members is compared in the methods that have both. The methods disagree on it if two put it in opposite orders, each by more than any stated margin, and it's otherwise too close to tell if one is within that margin. Signs are counted likewise. A percentage is null where the mean size is within the margin. Agreement between methods doesn't show that they're right.", "quantities": [{"quantity": "the free-energy barrier at 25 °C, in kJ/mol, as the largest rise from the separate reactants, their complex or an intermediate", "methods_and_checks": ["Each cluster is a free molecule, whose name gives the bond that breaks after a dash, or as atoms 1 and 2 of its SMILES, and one step's rate isn't a film's etch rate. The functionals' values are def2-TZVPD single points by PySCF 2.15.1, in SMD water unless another continuum is named, on B3LYP-D4's structures, which a learned potential proposed, and with B3LYP-D4's vibrations. Any CCSD(T) is Psi4 1.11's DLPNO, with MP2's correction to the basis limit and ωB97M-V's solvation. The separate reactants are the cluster alone, and the etchant with its waters, each at 1 mol/L but for water, which is pure. Every method's barrier is along the path whose top is the lowest found by ωB97M-V, though it may start from a minimum beside that path, and every method's highest free energy is on that same path, which needn't be the lowest by the other methods. These calculations missed their check against measurements. ωB97M-V's barriers are 13 kJ/mol (17%) off on average for molecules in water, and order 49 of 53 clearly different pairs rightly, but its differences are about as far off as the measured ones are large. Against films' etch rates it's 27 kJ/mol (30%) off for Si, Ge and their compounds, and 44 (54%) too low for metals' oxides. It orders only 24 of 35 clear pairs of films rightly, and wrongly makes nitride faster than silica in dilute HF, and Ge slower than Si in H₂O₂."], "members": [{"member": "Si(NH₂)–NH at a corner of the cage Si₄(NH)₆, whose other corners bear H", "note": "Associative.", "ωB97M-V": 48.3, "PBE0-D3(BJ)": 49.1, "r²SCAN-D4": 39.2, "LC-ωPBE-D3(BJ)": 47.1, "ωB97M-V in C-PCM": 63.4}, {"member": "Si(OH)–NH at a corner of the cage Si₄(NH)₆, whose other corners bear H", "note": "Direct.", "ωB97M-V": 46.8, "PBE0-D3(BJ)": 42.3, "r²SCAN-D4": 33.7, "LC-ωPBE-D3(BJ)": 42.9, "ωB97M-V in C-PCM": 62.0}, {"member": "SiF–NH at a corner of the cage Si₄(NH)₆, whose other corners bear H", "note": "Associative.", "ωB97M-V": 45.8, "PBE0-D3(BJ)": 46.4, "r²SCAN-D4": 36.7, "LC-ωPBE-D3(BJ)": 45.3, "ωB97M-V in C-PCM": 54.4}, {"member": "SiH–NH at a corner of the cage Si₄(NH)₆, whose other corners bear H", "note": "Associative.", "ωB97M-V": 43.2, "PBE0-D3(BJ)": 42.4, "r²SCAN-D4": 35.4, "LC-ωPBE-D3(BJ)": 41.1, "ωB97M-V in C-PCM": 56.7}], "agreement": {"margin": 4.0, "all methods": {"on_each_member's_sign": {"agree": 4, "disagree": 0}, "on_each_pair's_order": {"agree": 0, "disagree": 1, "too_close_to_tell": 5}}, "PBE0-D3(BJ) against ωB97M-V": {"on_each_member's_sign": {"agree": 4, "disagree": 0}, "on_each_pair's_order": {"agree": 1, "disagree": 0, "too_close_to_tell": 5}, "mean_difference": -0.975, "mean_absolute_difference_as_percent_of_the_mean_size": 3.6, "mean_absolute_difference_in_changes_between_members_as_percent_of_their_mean_size": null}, "r²SCAN-D4 against ωB97M-V": {"on_each_member's_sign": {"agree": 4, "disagree": 0}, "on_each_pair's_order": {"agree": 0, "disagree": 0, "too_close_to_tell": 6}, "mean_difference": -9.77, "mean_absolute_difference_as_percent_of_the_mean_size": 21.2, "mean_absolute_difference_in_changes_between_members_as_percent_of_their_mean_size": null}, "LC-ωPBE-D3(BJ) against ωB97M-V": {"on_each_member's_sign": {"agree": 4, "disagree": 0}, "on_each_pair's_order": {"agree": 1, "disagree": 0, "too_close_to_tell": 5}, "mean_difference": -1.92, "mean_absolute_difference_as_percent_of_the_mean_size": 4.2, "mean_absolute_difference_in_changes_between_members_as_percent_of_their_mean_size": null}, "ωB97M-V in C-PCM against ωB97M-V": {"on_each_member's_sign": {"agree": 4, "disagree": 0}, "on_each_pair's_order": {"agree": 1, "disagree": 0, "too_close_to_tell": 5}, "mean_difference": 13.1, "mean_absolute_difference_as_percent_of_the_mean_size": 28.5, "mean_absolute_difference_in_changes_between_members_as_percent_of_their_mean_size": null}}}, {"quantity": "the path's highest free energy above the separate reactants at 25 °C, in kJ/mol", "methods_and_checks": ["Each cluster is a free molecule, whose name gives the bond that breaks after a dash, or as atoms 1 and 2 of its SMILES, and one step's rate isn't a film's etch rate. The functionals' values are def2-TZVPD single points by PySCF 2.15.1, in SMD water unless another continuum is named, on B3LYP-D4's structures, which a learned potential proposed, and with B3LYP-D4's vibrations. Any CCSD(T) is Psi4 1.11's DLPNO, with MP2's correction to the basis limit and ωB97M-V's solvation. The separate reactants are the cluster alone, and the etchant with its waters, each at 1 mol/L but for water, which is pure. Every method's barrier is along the path whose top is the lowest found by ωB97M-V, though it may start from a minimum beside that path, and every method's highest free energy is on that same path, which needn't be the lowest by the other methods. These calculations missed their check against measurements. ωB97M-V's barriers are 13 kJ/mol (17%) off on average for molecules in water, and order 49 of 53 clearly different pairs rightly, but its differences are about as far off as the measured ones are large. Against films' etch rates it's 27 kJ/mol (30%) off for Si, Ge and their compounds, and 44 (54%) too low for metals' oxides. It orders only 24 of 35 clear pairs of films rightly, and wrongly makes nitride faster than silica in dilute HF, and Ge slower than Si in H₂O₂."], "members": [{"member": "Si(NH₂)–NH at a corner of the cage Si₄(NH)₆, whose other corners bear H", "ωB97M-V": 48.3, "PBE0-D3(BJ)": 49.1, "r²SCAN-D4": 39.2, "LC-ωPBE-D3(BJ)": 47.1, "ωB97M-V in C-PCM": 63.4}, {"member": "Si(OH)–NH at a corner of the cage Si₄(NH)₆, whose other corners bear H", "ωB97M-V": 46.8, "PBE0-D3(BJ)": 42.3, "r²SCAN-D4": 33.7, "LC-ωPBE-D3(BJ)": 42.9, "ωB97M-V in C-PCM": 62.0}, {"member": "SiF–NH at a corner of the cage Si₄(NH)₆, whose other corners bear H", "ωB97M-V": 45.8, "PBE0-D3(BJ)": 46.4, "r²SCAN-D4": 36.7, "LC-ωPBE-D3(BJ)": 45.3, "ωB97M-V in C-PCM": 54.4}, {"member": "SiH–NH at a corner of the cage Si₄(NH)₆, whose other corners bear H", "ωB97M-V": 43.2, "PBE0-D3(BJ)": 42.4, "r²SCAN-D4": 35.4, "LC-ωPBE-D3(BJ)": 41.1, "ωB97M-V in C-PCM": 56.7}], "agreement": {"margin": 4.0, "all methods": {"on_each_member's_sign": {"agree": 4, "disagree": 0}, "on_each_pair's_order": {"agree": 0, "disagree": 1, "too_close_to_tell": 5}}, "PBE0-D3(BJ) against ωB97M-V": {"on_each_member's_sign": {"agree": 4, "disagree": 0}, "on_each_pair's_order": {"agree": 1, "disagree": 0, "too_close_to_tell": 5}, "mean_difference": -0.975, "mean_absolute_difference_as_percent_of_the_mean_size": 3.6, "mean_absolute_difference_in_changes_between_members_as_percent_of_their_mean_size": null}, "r²SCAN-D4 against ωB97M-V": {"on_each_member's_sign": {"agree": 4, "disagree": 0}, "on_each_pair's_order": {"agree": 0, "disagree": 0, "too_close_to_tell": 6}, "mean_difference": -9.77, "mean_absolute_difference_as_percent_of_the_mean_size": 21.2, "mean_absolute_difference_in_changes_between_members_as_percent_of_their_mean_size": null}, "LC-ωPBE-D3(BJ) against ωB97M-V": {"on_each_member's_sign": {"agree": 4, "disagree": 0}, "on_each_pair's_order": {"agree": 1, "disagree": 0, "too_close_to_tell": 5}, "mean_difference": -1.92, "mean_absolute_difference_as_percent_of_the_mean_size": 4.2, "mean_absolute_difference_in_changes_between_members_as_percent_of_their_mean_size": null}, "ωB97M-V in C-PCM against ωB97M-V": {"on_each_member's_sign": {"agree": 4, "disagree": 0}, "on_each_pair's_order": {"agree": 1, "disagree": 0, "too_close_to_tell": 5}, "mean_difference": 13.1, "mean_absolute_difference_as_percent_of_the_mean_size": 28.5, "mean_absolute_difference_in_changes_between_members_as_percent_of_their_mean_size": null}}}]}